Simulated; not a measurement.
{"formula": "Zr2Ti3Sn4", "space_group": "P2_1/c", "property": "orbital make-up of the electronic states", "method": {"name": "r²SCAN, with Löwdin's projections of the states", "program": "our DFT code", "known_error": "In our tests on 61 crystals, our DFT code and VASP agreed within 0.05 eV on a centre and 1 point on a share nine times in ten, but another choice of orbitals often changes a share by 10 to 60% of itself, and typically moves a centre by 0.1 eV, or by 0.3 for an early metal's d and 0.7 for a metal's p."}, "notes": ["Our DFT code projects the states on free atoms' orbitals, made orthogonal by Löwdin's method, and our own script averages over energy, so counts and shares are approximate.", "A shell's centre is the mean energy of the middle 80% of its filled states, over all its element's atoms, and its marks are the means around their 10% and 90% points. Its count includes its share of the bonds, so a formally empty shell has one too.", "Energies are from the Fermi level, and states are counted down to −17 eV. A shell may have gaps between its marks, so its centre is a mean and needn't be a level. Weight in a distant band can pull a mark far out, and the centre too.", "Densities of states are of both spins, and are converged to about 5%, except beside narrow peaks and in dips. Those at the Fermi level are averaged over about 0.1 eV, so beside a steep edge they take in its tail.", "The rest of the states lies in shells that aren't named, such as most elements' outer s, or in no orbital, as between the atoms. Most metals' empty p shells aren't projected on, so their neighbours' counts and shares take in part of that weight.", "These states are calculated without spin–orbit coupling, which would split Sn 5p."], "values": {"filled_shells": {"Zr 4d": {"electrons_per_atom": 3.2, "centre_eV": -1.78, "lower_mark_eV": -5.3, "upper_mark_eV": -0.3}, "Ti 3d": {"electrons_per_atom": 3.0, "centre_eV": -1.35, "lower_mark_eV": -4.2, "upper_mark_eV": -0.2}, "Sn 5s": {"electrons_per_atom": 1.3, "centre_eV": -7.98, "lower_mark_eV": -9.6, "upper_mark_eV": -5.2}, "Sn 5p": {"electrons_per_atom": 3.0, "centre_eV": -2.86, "lower_mark_eV": -5.6, "upper_mark_eV": -1.3}}, "states_at_the_fermi_level_per_eV_per_atom": 0.7, "mean_states_per_eV_per_atom_in_ranges_from_the_fermi_level": {"−1.5 to 0 eV": 0.74, "−0.3 to 0 eV": 0.78, "0 to 0.3 eV": 0.58, "0 to 1.5 eV": 0.74}, "shares_at_the_fermi_level_percent": {"Ti 3d": 62, "Zr 4d": 26, "Sn 5p": 6, "the rest": 5}, "states_at_the_fermi_level_per_eV_per_atom_of_its_element": {"Zr 4d": 0.82, "Ti 3d": 1.3, "Sn 5s": 0.008, "Sn 5p": 0.1}}, "structure": {"cell": {"a": 7.389, "b": 7.385, "c": 7.268, "beta": 110.54}, "sites": [["Zr", "4e", 0.3154, 0.1701, 0.4505], ["Ti", "2a", 0, 0, 0], ["Ti", "4e", 0.2498, 0.6676, 0.2552], ["Sn", "4e", 0.0089, 0.1387, 0.6421], ["Sn", "4e", 0.4153, 0.5398, 0.655]], "relaxed_in": "r²SCAN", "starting_structure": "a guess, made by putting other elements into another crystal's structure, and relaxing or resizing it with learned potentials"}, "ground_state": {"method": "r²SCAN", "program": "our DFT code", "energy_above_hull_meV_per_atom": 0, "magnetic_order": "none"}, "notes_on_the_results": {"notes": ["Within 1.5 eV of the Fermi level the density of states, per eV and atom and averaged over about 0.1 eV, is highest (1.48) at the upper end of that range. Within 1.5 eV of the Fermi level it is lowest (0.22) at +0.45 eV."]}, "run_times": {"this_property": ["Our DFT code, r²SCAN single point with density of states (18 atoms, 5×5×5 k-mesh, 900-point k-mesh for the density of states): 2.4 min on 16 vCPUs (Intel Xeon)."]}}